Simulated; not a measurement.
{"formula": "Sr4MgSi2N6", "space_group": "Fddd", "property": "lattice thermal conductivity", "of": {"temperature_K": 300}, "method": {"name": "the phonons' Boltzmann equation with three-phonon, four-phonon and isotope scattering, and wave-like tunnelling between branches, on forces from r²SCAN", "program": "The DFT code, phono3py 4.13 and FourPhonon 1.3, with our own scripts for the force constants", "known_error": "In our test of r²SCAN near 300 K on 44 crystals that are bonded in three dimensions, it lay typically 13% above single crystals' measured values and 50% above polycrystals', and one in ten was off by a factor of 2."}, "notes": ["The crystal is taken as perfectly ordered, and any mixing of its elements on one kind of site, as in a solid solution, would usually lower the conductivity, and greatly if their masses differ widely.", "The conductivity is a mean over directions, for the perfect lattice as it is at 0 K, whether or not that survives to this temperature.", "The force constants were fitted to the forces in 54 randomly displaced supercells, with Born charges found by perturbation theory with r²SCAN.", "The strongest bonds set the cubic forces' share, which says little of a loosely held atom.", "The carriers' medians are weighted by the heat that each mode carries, and that of the free path needn't be the product of the other two. These medians follow whichever modes still carry the heat, so more scattering can raise them.", "The carriers' speed along a direction is only its part that way, and the figures that name no direction are of the mean.", "Branches are counted from the lowest at each wavevector.", "The phonons' mesh has 180 wavevectors, and a listed mode's share of the heat is that of all its equivalent wavevectors together. The modes nearest Γ also stand for the longer waves that the mesh misses, so their shares, and those of the lowest frequencies, depend on the mesh.", "Tunnelling between branches is in the conductivity, and is left out of the shares of the heat and of the medians.", "An element's sites are numbered in the order in which the structure lists them.", "Wavevectors q are in the reciprocal axes of the conventional cell.", "The remaining notes are on the crystal's structure and ground state.", "The gap in r²SCAN is typically 20 to 30% too narrow, by our tests."], "values": {"conductivity_W_per_m_K": 3.9, "conductivity_by_axis_W_per_m_K": {"a": 6.2, "b": 2.6, "c": 2.9}, "isotopically_pure_conductivity_W_per_m_K": 4.0, "conductivity_in_100_nm_grains_W_per_m_K": 3.3, "conductivity_by_axis_within_one_100_nm_grain_W_per_m_K": {"a": 5.6, "b": 2.2, "c": 2.0}, "frequency_below_which_heat_is_carried_in_100_nm_grains_cm-1": {"50%": 123, "90%": 384}, "percent_of_heat_by_the_lowest_three_branches_in_100_nm_grains": 32, "lattice_thermal_diffusivity_mm2_per_s": 1.9, "isochoric_heat_capacity_MJ_per_m3_K": 2.02, "heat_carriers": {"median_free_path_nm": 7.8, "median_speed_km_per_s": 2.9, "median_lifetime_ps": 3.9, "percent_of_heat_capacity_that_carries_half_the_heat": 3.7}, "heat_carriers_along_the_best_direction": {"median_speed_km_per_s": 3.0, "median_lifetime_ps": 1.1, "percent_of_heat_capacity_that_carries_half_the_heat": 2.8}, "heat_carriers_along_the_worst_direction": {"median_speed_km_per_s": 2.0, "median_lifetime_ps": 4.7, "percent_of_heat_capacity_that_carries_half_the_heat": 0.71}, "frequency_below_which_heat_is_carried_cm-1": {"50%": 89, "90%": 382}, "percent_of_heat_by_frequency_cm-1": {"0 to 50": 25, "50 to 100": 27, "100 to 150": 11, "150 to 200": 8, "200 to 250": 9, "250 to 300": 2, "300 to 350": 7, "350 to 400": 7, "over 400": 5}, "percent_of_heat_by_branch": {"1": 13, "2": 17, "3": 11, "4": 5, "5": 4, "6": 0, "7 to 78": 49}, "modes_that_carry_the_most_heat": [{"branch": 3, "at": "q = (0, 0, 1/3)", "equivalent_wavevectors": 2, "frequency_cm-1": 36, "speed_km_per_s": 6.4, "lifetime_ps": 25, "percent_of_heat": 3.3}, {"branch": 2, "at": "q = (0, 0, 1/3)", "equivalent_wavevectors": 2, "frequency_cm-1": 16, "speed_km_per_s": 2.9, "lifetime_ps": 110, "percent_of_heat": 3.0}, {"branch": 2, "at": "q = (1/5, 0, 1/3)", "equivalent_wavevectors": 4, "frequency_cm-1": 40, "speed_km_per_s": 4.3, "lifetime_ps": 14, "percent_of_heat": 2.6}, {"branch": 4, "at": "q = (0, 1/3, 1/3)", "equivalent_wavevectors": 4, "frequency_cm-1": 69, "speed_km_per_s": 5.1, "lifetime_ps": 6.7, "percent_of_heat": 2.1}, {"branch": 1, "at": "q = (1/5, 0, 1/3)", "equivalent_wavevectors": 4, "frequency_cm-1": 29, "speed_km_per_s": 2.8, "lifetime_ps": 26, "percent_of_heat": 1.9}, {"branch": 3, "at": "q = (1/5, 0, 0)", "equivalent_wavevectors": 2, "frequency_cm-1": 60, "speed_km_per_s": 5.3, "lifetime_ps": 10, "percent_of_heat": 1.8}, {"branch": 2, "at": "q = (0, 1/3, 1/3)", "equivalent_wavevectors": 4, "frequency_cm-1": 40, "speed_km_per_s": 3.3, "lifetime_ps": 13, "percent_of_heat": 1.8}, {"branch": 3, "at": "q = (0, 1/3, 0)", "equivalent_wavevectors": 2, "frequency_cm-1": 63, "speed_km_per_s": 5.6, "lifetime_ps": 7.3, "percent_of_heat": 1.7}], "heat_capacity_weighted_anharmonic_linewidth_percent_of_frequency": 1.8, "cubic_forces_at_classical_thermal_displacements_percent_of_harmonic": 14, "four_phonon_percent_of_heat_carrying_phonons_scattering": 11, "tunnelling_percent_of_conductivity": 9}, "structure": {"origin_choice": 2, "cell": {"a": 7.737, "b": 10.449, "c": 19.828}, "sites": [["Sr", "16g", 0.125, 0.125, 0.2912], ["Sr", "16g", 0.125, 0.125, 0.4741], ["Mg", "8a", 0.125, 0.125, 0.125], ["Si", "16e", 0.4675, 0.125, 0.125], ["N", "16f", 0.125, 0.4979, 0.125], ["N", "32h", 0.0871, 0.3707, 0.4456]], "relaxed_in": "r²SCAN", "starting_structure": "a guess, made by putting other elements into another crystal's structure, and relaxing or resizing it with learned potentials"}, "ground_state": {"method": "r²SCAN", "program": "dft", "energy_above_hull_meV_per_atom": 0, "magnetic_order": "none"}, "notes_on_the_results": {"notes": ["The conductivity would be 12% higher without four-phonon scattering, and 2% higher in the relaxation-time approximation.", "Our own correction for the longest sound waves, which phono3py's mesh samples poorly, gives 8% of the conductivity.", "The grains' walls are taken to scatter every phonon. The conductivity in grains includes 0.38 W/(m K) of tunnelling, which was calculated again with the walls' scattering added to the modes' widths. The values by axis within one grain include tunnelling.", "Tunnelling isn't calculated again for the mean values without four-phonon scattering and with one isotope of each element, but is held at 0.37 W/(m K).", "By the fitted force constants, the lowest optical mode at Γ is 59 cm⁻¹, moving the atoms mostly along a, with 99% of its kinetic energy on Sr (74% on Sr2 and 25% on Sr1); and the lowest mode of the waves that double the cell, at the zone-boundary point q = (0, 0, 1), is 43 cm⁻¹, moving the atoms mostly along a, with 81% of its kinetic energy on Sr (48% on Sr2 and 33% on Sr1). A mode can be low because its atoms are heavy, so these shares needn't show which atom is held most loosely.", "A separate calculation of its harmonic spectrum, by frozen waves, found no imaginary mode at its own wavevectors."]}, "run_times": {"this_property": ["Drawing of randomly displaced supercells: 2 s on 4 vCPUs (AMD EPYC).", "r²SCAN single point, 56 runs: from 7 s (78 atoms, 4 k-points) to 36 s (130 atoms, 6 k-points) on 16 vCPUs (AMD EPYC), summing to 15 min.", "r²SCAN single point, 2 runs (78 atoms, 2 k-points): 16 s each on 4 vCPUs (AMD EPYC).", "r²SCAN DFPT permittivity and Born charges with their ground state (26 atoms, 48 k-points, further k-points of its own for the field's response): 25 s on 16 vCPUs (AMD EPYC).", "phono3py and FourPhonon, phonon Boltzmann transport with three-phonon scattering and randomly sampled four-phonon processes, after a fit of force constants to given forces (26 atoms, 180 three-phonon q-points): 4.4 min on 16 vCPUs (AMD EPYC).", "Together these used 5.3 vCPU-hours."]}}